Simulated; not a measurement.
{"subject": "Diffusion of the Si interstitial along the coincidence interface of tetragonal MoSi2(110) with TiN(001)", "series": ["Interstitials diffusing along the coincidence interface of tetragonal MoSi2(110) with TiN(001), in which the moving element changes", "Diffusion of the Si interstitial along interfaces of MoSi2 (C11b), in which the liner or cap changes"], "method": "Plane-wave PAW r²SCAN, at a cutoff of 510 eV, with no spin–orbit coupling, zero-point energy, tunnelling or entropy. The periodic cell has 204 sites and one defect, 9.0 Å from its images. Its size is fixed, as are the atoms at its second interface, 13.7 Å away through the MoSi2 and 9.2 Å on the other side. The perfect crystal's cell has 81 sites, and meshes that are about as dense. The perfect crystal's lowest form was also relaxed in r²SCAN in a cell of 432 sites. That changes its lowest energy by -0.67 eV in r²SCAN, -0.54 eV in PBEsol and -0.50 eV in RPBE, and the segregation energies count from there. The perfect crystal's barriers are still the smaller cell's. A learned potential proposed the defect's forms and the hops between them, some of several atoms at once, from 4.5 Å into the MoSi2, where heights are negative, to 1.0 Å beyond the interface. An optimiser of ours then relaxed on r²SCAN's forces the forms that might be lowest, and the forms and saddles of the lowest routes, aiming at 0.03 eV/Å, on 4 k-points and with a Gaussian smearing of 0.25 eV. Those runs had no spin. Hops in which atoms pass from site to site in a ring round the cell, or that take an antisite about half its width from the rest of the defect, were left out. Each relaxed hop was traced from end to end, in steps that move no atom by more than about 1 Å, so a short one may have no points but its ends and its top. No frequencies were calculated. Each energy is a single point on 22 k-points, with a search for lower electronic states, extrapolated from a smearing of 0.15 eV. There the program solves a few k-points and interpolates to the rest, and the search's trials take a coarser mesh. The other methods are such single points on r²SCAN's deciding structures, on 22 k-points, scaled to their own volume of MoSi2: PBEsol (480 eV, lengths × 0.9978) and RPBE (480 eV, lengths × 1.0101). Lengths, charges and moments are r²SCAN's. A route is a chain of hops that carries the defect on without end, at least partly along the named direction, and its migration barrier is its highest point over that defect's lowest form. Forms with Si on the other element's site, beside an extra atom of that, were sought too, and a barrier counts from one if it's lowest. Hops to them weren't sought systematically, though any that turned up count, and that atom wasn't followed away. The clean interface has the crystal's composition, and a strongly bound defect may mean that a real one doesn't. Each migration barrier counts from the lowest state in its own cell, so where the interface binds the mover it can have a higher one than the crystal and still carry more.", "known_errors": "In random cases without a gap, a second search, twice as hard and on another potential, changed the easiest direction's value by 0.03 eV on average (2% of the mean value), and by over 0.1 eV in 4 of 32, and the other direction's by 0.02 eV on average (1% of the mean value), and by over 0.1 eV in 3 of 32. In tests, mostly of metals' grain boundaries, a new search in a cell of about twice the area changed the easiest direction's value by 0.15 eV on average (8% of the mean value), and by over 0.1 eV in 7 of 12, and the other direction's by 0.13 eV on average (6% of the mean value), and by over 0.1 eV in 3 of 11. One ordered boundary or interface at 0 K isn't a real one, which is more disordered and has many routes. In MoSi2 and WSi2 a defect's energy can converge slowly with the cell's size. So a weak binding's sign may differ at a lower coverage. ", "lab_check": "This sort missed its lab check, of activation energies along wires' interfaces. Differences between liners or caps were off by 0.39 eV, or 128% of their measured size. Real liners and caps are often amorphous, and ours are crystals.", "clean_interface": {"method": "r²SCAN", "surface_cells_of_wire_and_partner": [6, 12], "angle_between_their_shortest_lattice_vectors_deg": 1.7, "wire_strain_percent": 0, "partner_principal_strains_percent": [2.7, -3.8], "wire_thickness_A": 13.7, "partner_thickness_A": 9.2, "wire_atoms_in_a_full_layer": 18, "wire_atoms_added_at_the_interface": 0, "wires_outer_layers": [{"atoms": 18, "spacing_from_the_partners_first_layer_A": 2.57}], "pairs_across_the_interface": {"Mo-N": {"shortest_A": 2.45, "within_2.7_A": {"pairs_per_nm2": 3.8, "mean_A": 2.54}}, "Mo-Ti": {"shortest_A": 2.78, "within_3.77_A": {"pairs_per_nm2": 16.9, "mean_A": 3.21}}, "Si-N": {"shortest_A": 2.71}, "Si-Ti": {"shortest_A": 2.65, "within_3.25_A": {"pairs_per_nm2": 18.8, "mean_A": 2.9}}}, "work_of_separation_J_m2": 1.18, "work_of_parting_one_layer_within_the_wire_J_m2": 3.23, "found_by": "learned potentials' searches over translations and the number of the wire's formula units, with the lowest forms relaxed in r²SCAN. The orientation and termination were chosen, and the interface was kept sharp."}, "in_the_perfect_crystal": [{"defect": "the Si interstitial", "searched": {"PET-MAD": {"starts": 91, "forms": 2, "paths": 93}, "r²SCAN": {"forms": 1, "paths": 1, "further_tops_looked_at": 4}}, "forms": [{"form": "A", "atoms_between_sites": ["Si"], "Si_atom_farthest_off_a_site": {"neighbours_A": {"Si": [2.18, 2.18, 2.18, 2.18], "Mo": [2.52, 2.53, 2.53, 2.53]}, "next_atom_beyond_those_A": 3.62, "Voronoi_volume_A3": 10.6, "from_the_nearest_Si_site_A": 1.73}, "host_atoms_well_off_their_sites": 1, "over_the_lowest_form_eV": {"r²SCAN": 0.0}}], "main_hops": [{"hop": 1, "between_forms": ["A", "A"], "atoms_that_move_A": [["Si", 1.35], ["Si", 1.35]], "Si_at_the_top": {"neighbours_A": {"Si": [2.23, 2.23, 2.25, 2.33], "Mo": [2.41, 2.41, 2.52]}, "next_atom_beyond_those_A": 3.04, "Voronoi_volume_A3": 11.7}, "top_over_its_two_ends_eV": {"r²SCAN": [0.42, 0.42]}, "top_over_the_lowest_form_eV": {"r²SCAN": 0.42}}], "lowest_route_in_any_direction": {"hops_in_a_repeat": 1, "repeat_A": 3.2, "highest_hop": 1, "migration_barrier_eV": {"r²SCAN": 0.42, "PBEsol": 0.41, "RPBE": 0.38}}}], "at_the_interface": [{"defect": "the Si interstitial", "searched": {"PET-MAD": {"starts": 347, "forms": 50, "paths": 965}, "r²SCAN": {"forms": 11, "paths": 9, "further_tops_looked_at": 10}}, "forms": [{"form": "A", "atoms_between_sites": ["Si"], "Si_atom_farthest_off_a_site": {"height_A": -0.13, "neighbours_A": {"N": [1.68]}, "next_atom_beyond_those_A": 2.15, "Voronoi_volume_A3": 11.2, "from_the_nearest_Si_site_A": 1.67}, "host_atoms_well_off_their_sites": 1, "over_the_lowest_form_eV": {"r²SCAN": 0.0}}, {"form": "B", "atoms_between_sites": ["Si"], "Si_atom_farthest_off_a_site": {"height_A": -0.13, "neighbours_A": {"N": [1.68]}, "next_atom_beyond_those_A": 2.17, "Voronoi_volume_A3": 11.4, "from_the_nearest_Si_site_A": 1.69}, "host_atoms_well_off_their_sites": 1, "over_the_lowest_form_eV": {"r²SCAN": 0.04}}, {"form": "C", "atoms_between_sites": ["Si", "Si", "Si"], "Si_atom_farthest_off_a_site": {"height_A": -1.96, "neighbours_A": {"Si": [2.29, 2.3, 2.3, 2.31], "Mo": [2.33, 2.4, 2.64]}, "next_atom_beyond_those_A": 2.97, "Voronoi_volume_A3": 12.2, "from_the_nearest_Si_site_A": 1.25, "Bader_charge_e": -0.05}, "host_atoms_well_off_their_sites": 3, "over_the_lowest_form_eV": {"r²SCAN": 0.16}}, {"form": "D", "atoms_between_sites": ["Si"], "Si_atom_farthest_off_a_site": {"height_A": -0.15, "neighbours_A": {"N": [1.72]}, "next_atom_beyond_those_A": 2.13, "Voronoi_volume_A3": 11.4, "from_the_nearest_Si_site_A": 1.5}, "host_atoms_well_off_their_sites": 1, "over_the_lowest_form_eV": {"r²SCAN": 0.48}}, {"form": "E", "atoms_between_sites": ["Mo", "Si", "Si", "Si"], "Si_atom_farthest_off_a_site": {"height_A": -1.58, "neighbours_A": {"Si": [2.26, 2.3], "Mo": [2.35, 2.4]}, "next_atom_beyond_those_A": 2.7, "Voronoi_volume_A3": 13.6, "from_the_nearest_Si_site_A": 1.27, "Bader_charge_e": 0.33}, "host_atoms_well_off_their_sites": 3, "over_the_lowest_form_eV": {"r²SCAN": 0.59}}, {"form": "F", "atoms_between_sites": ["Si"], "Si_atom_farthest_off_a_site": {"height_A": -0.07, "neighbours_A": {"N": [1.7]}, "next_atom_beyond_those_A": 2.17, "Voronoi_volume_A3": 11.3, "from_the_nearest_Si_site_A": 1.61}, "host_atoms_well_off_their_sites": 1, "over_the_lowest_form_eV": {"r²SCAN": 0.59}}, {"form": "G", "atoms_between_sites": ["Si", "Si", "Si"], "Si_atom_farthest_off_a_site": {"height_A": -0.25, "neighbours_A": {"N": [1.77]}, "next_atom_beyond_those_A": 2.21, "Voronoi_volume_A3": 11.9, "from_the_nearest_Si_site_A": 1.31}, "host_atoms_well_off_their_sites": 3, "over_the_lowest_form_eV": {"r²SCAN": 0.82}}], "main_hops": [{"hop": 1, "between_forms": ["F", "C"], "atoms_that_move_A": [["Si", 1.57], ["Si", 1.19]], "Si_at_the_top": {"height_A": -1.8, "neighbours_A": {"Si": [2.17, 2.27, 2.49, 2.67], "Mo": [2.38, 2.48, 2.51]}, "next_atom_beyond_those_A": 2.79, "Voronoi_volume_A3": 12.6}, "top_over_its_two_ends_eV": {"r²SCAN": [0.23, 0.66]}, "top_over_the_lowest_form_eV": {"r²SCAN": 0.81}}, {"hop": 2, "between_forms": ["D", "E"], "atoms_that_move_A": [["Si", 1.85], ["Si", 1.12], ["Si", 0.92], ["Mo", 0.86]], "Si_at_the_top": {"height_A": -1.39, "neighbours_A": {"Si": [2.16, 2.26], "Mo": [2.37, 2.41, 2.58]}, "next_atom_beyond_those_A": 2.99, "Voronoi_volume_A3": 14.0}, "top": "A saddle that converged only to 0.24 eV/Å.", "top_over_its_two_ends_eV": {"r²SCAN": [0.41, 0.31]}, "top_over_the_lowest_form_eV": {"r²SCAN": 0.89}}, {"hop": 3, "between_forms": ["F", "G"], "atoms_that_move_A": [["Si", 1.45], ["Si", 1.29], ["Si", 0.94]], "Si_at_the_top": {"height_A": -0.58, "neighbours_A": {"N": [2.2, 2.93], "Si": [2.32, 2.34, 2.8], "Mo": [2.42, 2.76], "Ti": [2.51, 2.62]}, "next_atom_beyond_those_A": 3.29, "Voronoi_volume_A3": 13.2, "Bader_charge_e": -0.01}, "top_over_its_two_ends_eV": {"r²SCAN": [0.49, 0.26]}, "top_over_the_lowest_form_eV": {"r²SCAN": 1.08}}, {"hop": 4, "between_forms": ["G", "G"], "atoms_that_move_A": [["Si", 1.09], ["Si", 1.09], ["Si", 1.03], ["Si", 1.03], ["Si", 0.82]], "Si_at_the_top": {"height_A": -1.53, "neighbours_A": {"Si": [2.25, 2.41, 2.51, 2.71, 2.82], "Mo": [2.34, 2.55, 2.55]}, "next_atom_beyond_those_A": 3.13, "Voronoi_volume_A3": 13.5}, "top_over_its_two_ends_eV": {"r²SCAN": [0.32, 0.32]}, "top_over_the_lowest_form_eV": {"r²SCAN": 1.14}}], "lowest_route_along_[-111]": {"hops_in_a_repeat": 9, "repeat_A": {"[-111]": 2.29, "the normal to [-111]": 11.76}, "highest_hop": 4, "migration_barrier_eV": {"r²SCAN": 1.14, "PBEsol": 0.84, "RPBE": 1.01}}, "lowest_route_along_the_normal_to_[-111]": {"hops_in_a_repeat": 9, "repeat_A": {"[-111]": 2.29, "the normal to [-111]": 11.76}, "highest_hop": 4, "migration_barrier_eV": {"r²SCAN": 1.14, "PBEsol": 0.84, "RPBE": 1.01}}}], "result": {"in the perfect crystal": {"migration_barrier_eV": {"r²SCAN": 0.42, "PBEsol": 0.41, "RPBE": 0.38}}, "along [-111]": {"migration_barrier_eV": {"r²SCAN": 1.14, "PBEsol": 0.84, "RPBE": 1.01}}, "along the normal to [-111]": {"migration_barrier_eV": {"r²SCAN": 1.14, "PBEsol": 0.84, "RPBE": 1.01}}, "segregation_energy_eV_negative_if_bound": {"r²SCAN": -3.69, "PBEsol": -3.66, "RPBE": -3.5}, "easiest_top_over_the_lowest_state_in_the_perfect_crystal_eV": {"r²SCAN": -2.55, "PBEsol": -2.82, "RPBE": -2.49}, "easiest_direction_less_the_perfect_crystal_eV": {"r²SCAN": 0.72, "PBEsol": 0.42, "RPBE": 0.63}, "agreement": "The methods agree on the sign. In r²SCAN, PBEsol and RPBE the migration barrier is higher along the interface. They span 0.30 eV, or 42% of the largest.", "with_the_segregation_energy_counted": {"about": "That difference plus the segregation energy is the change in the activation energy of the flux that this defect carries, while it's dilute and in equilibrium with the perfect crystal. A strongly bound one soon fills its sites, and then gains less. Another defect may carry more.", "easiest_direction_less_the_perfect_crystal_eV": {"r²SCAN": -2.97, "PBEsol": -3.24, "RPBE": -2.87}, "agreement": "The methods agree on the sign. In r²SCAN, PBEsol and RPBE that flux has a lower activation energy along the interface. They span 0.37 eV, or 11% of the largest."}, "log10_rates": {"about": "The common logarithm of (kT/h) exp(−E/kT), per second, with that migration barrier as E. The prefactor is assumed, and entropies and correlation are left out, so it may be off by a few powers of ten. It's for a defect that is already there.", "at_100_C": {"easiest direction": {"r²SCAN": -2.5, "PBEsol": 1.5, "RPBE": -0.8, "spread": 4.0}, "perfect crystal": {"r²SCAN": 7.2, "PBEsol": 7.4, "RPBE": 7.8, "spread": 0.6}}, "at_400_C": {"easiest direction": {"r²SCAN": 4.6, "PBEsol": 6.9, "RPBE": 5.6, "spread": 2.3}, "perfect crystal": {"r²SCAN": 10.0, "PBEsol": 10.1, "RPBE": 10.3, "spread": 0.3}}}}, "structures": {"of": "the Si interstitial, at the interface, relaxed in r²SCAN", "cell_A": [[9.0347, 0.0, 0.0], [-2.2909, 11.755, 0.0], [0.0, 0.0, 22.8702]], "interface_at_z_A": 11.44, "symbols": "Mo Mo Mo Mo Mo Mo Ti N Ti N Ti N Ti N Ti N Ti N Ti N Ti N Ti N Ti N Ti N Ti N Si Si Si Si Si Si Si Si Si Si Si Si Mo Mo Mo Mo Mo Mo Mo Mo Mo Mo Mo Mo Mo Mo Mo Mo Mo Mo Mo Mo Mo Mo Mo Mo Mo Mo Mo Mo Mo Mo Ti N Ti N Ti N Ti N Ti N Ti N Ti N Ti N Ti N Ti N Ti N Ti N Ti N Ti N Ti N Ti N Ti N Ti N Ti N Ti N Ti N Ti N Ti N Ti N Ti N Ti N Ti N Ti N Ti N Ti N Ti N Ti N Ti N Ti N Ti N Ti N Si Si Si Si Si Si Si Si Si Si Si Si Si Si Si Si Si Si Si Si Si Si Si Si Si Si Si Si Si Si Si Si Si Si Si Si Si Si Si Si Si Si Si Si Si Si Si Si Si Si Si Si Si Si Si Si Si Si Si Si Si", "lowest_form_A": [[-1.86, 11.31, 21.63], [2.78, 11.27, 21.72], [2.75, 3.39, 21.63], [0.45, 7.35, 21.88], [7.16, 3.44, 21.72], [4.96, 7.35, 21.97], [1.74, 4.43, 19.09], [0.23, 2.97, 19.02], [1.59, 1.47, 19.49], [-2.27, 11.72, 19.24], [-0.84, 10.27, 19.09], [6.53, 8.81, 19.05], [-1.04, 7.37, 19.09], [6.38, 5.88, 19.01], [7.87, 4.49, 19.14], [6.28, 2.97, 19.23], [7.77, 1.58, 19.3], [3.65, 11.73, 19.23], [5.1, 10.34, 19.16], [3.55, 8.82, 19.01], [4.96, 7.35, 19.36], [3.4, 5.89, 19.05], [4.83, 4.37, 19.16], [3.17, 2.99, 19.24], [4.45, 1.37, 19.3], [0.66, 11.74, 19.02], [2.06, 10.21, 19.14], [0.54, 8.8, 19.04], [1.94, 7.34, 19.09], [0.35, 5.9, 19.04], [2.81, 0.73, 21.7], [0.38, 2.22, 21.7], [7.23, 0.85, 21.84], [4.99, 2.1, 21.84], [4.94, 4.86, 21.77], [2.68, 6.05, 21.71], [2.72, 8.62, 21.72], [0.43, 9.92, 21.66], [0.46, 4.78, 21.66], [7.21, 6.08, 21.72], [7.25, 8.65, 21.71], [4.99, 9.84, 21.77], [-0.67, 9.32, 1.11], [3.84, 9.32, 1.14], [3.85, 1.44, 1.08], [1.59, 5.34, 1.11], [8.39, 1.47, 1.08], [6.11, 5.35, 1.14], [0.47, 7.32, 3.36], [4.99, 7.32, 3.37], [2.72, 11.25, 3.35], [2.74, 3.39, 3.34], [-1.8, 11.25, 3.34], [7.26, 3.39, 3.35], [1.6, 5.33, 5.59], [6.13, 5.34, 5.6], [3.87, 9.27, 5.6], [3.88, 1.43, 5.61], [-0.64, 9.28, 5.59], [8.4, 1.42, 5.61], [2.74, 3.34, 7.87], [7.27, 3.36, 7.84], [5.0, 7.29, 7.83], [2.74, 11.23, 7.84], [0.5, 7.27, 7.83], [-1.77, 11.24, 7.88], [3.96, 1.4, 10.2], [8.33, 1.45, 10.18], [6.11, 5.38, 9.97], [3.91, 9.2, 9.99], [1.57, 5.23, 10.11], [-0.54, 9.26, 9.99], [6.6, 9.03, 12.4], [4.97, 7.39, 12.98], [6.53, 5.96, 12.87], [4.74, 4.4, 12.84], [6.28, 3.05, 12.68], [4.53, 1.46, 12.6], [3.63, 11.74, 12.68], [2.09, 10.3, 12.83], [3.43, 8.84, 12.84], [1.95, 7.39, 12.84], [3.26, 5.8, 12.84], [1.76, 4.49, 12.73], [3.11, 2.92, 12.6], [1.58, 1.49, 12.85], [0.63, 11.69, 12.45], [-0.93, 10.3, 12.89], [0.46, 8.82, 12.81], [-1.1, 7.41, 12.84], [0.36, 5.94, 12.84], [7.82, 4.46, 12.82], [0.24, 3.03, 12.47], [7.65, 1.52, 12.62], [0.02, 0.07, 12.75], [5.14, 10.36, 12.9], [4.96, 7.37, 14.94], [3.36, 5.88, 14.88], [4.79, 4.4, 14.87], [3.18, 2.95, 14.85], [4.58, 1.5, 14.84], [2.99, 0.03, 14.86], [2.11, 10.35, 14.9], [0.52, 8.85, 14.88], [1.95, 7.38, 14.93], [0.35, 5.9, 14.87], [1.76, 4.39, 14.92], [0.18, 2.95, 14.84], [1.6, 1.49, 14.83], [9.02, 0.04, 14.88], [-0.9, 10.32, 14.92], [6.54, 8.86, 14.91], [-1.09, 7.4, 14.93], [6.38, 5.88, 14.9], [7.79, 4.39, 14.9], [6.19, 2.94, 14.85], [7.6, 1.5, 14.85], [6.01, 0.04, 14.85], [5.13, 10.31, 14.89], [3.53, 8.86, 14.89], [3.41, 5.9, 17.0], [1.78, 4.41, 17.02], [3.18, 2.93, 17.03], [1.59, 1.48, 17.03], [3.02, 0.06, 17.03], [-0.9, 10.31, 17.04], [0.52, 8.83, 16.98], [-1.07, 7.37, 17.03], [0.36, 5.88, 16.97], [7.8, 4.41, 17.04], [0.17, 2.91, 17.02], [7.61, 1.48, 17.07], [9.03, 0.04, 17.03], [5.13, 10.32, 17.07], [6.5, 8.82, 17.05], [4.96, 7.36, 17.06], [6.37, 5.9, 17.0], [4.78, 4.4, 17.05], [6.2, 2.92, 17.03], [4.6, 1.49, 17.06], [6.01, 0.04, 17.05], [2.12, 10.31, 17.04], [3.56, 8.83, 17.0], [1.95, 7.35, 17.03], [1.6, 10.59, 1.06], [1.59, 0.15, 1.05], [6.13, 10.61, 1.06], [6.12, 0.13, 1.11], [6.13, 2.79, 1.11], [3.82, 4.05, 1.06], [3.83, 6.68, 1.15], [1.58, 7.99, 1.1], [1.62, 2.77, 1.05], [-0.68, 4.08, 1.06], [-0.66, 6.68, 1.1], [6.12, 7.99, 1.15], [2.74, 8.63, 3.36], [0.46, 9.94, 3.33], [7.26, 8.64, 3.35], [4.98, 9.93, 3.35], [7.28, 0.8, 3.35], [4.98, 2.08, 3.35], [5.0, 4.71, 3.34], [2.71, 6.0, 3.35], [2.75, 0.79, 3.35], [0.48, 2.09, 3.35], [0.48, 4.7, 3.33], [7.24, 6.01, 3.36], [3.88, 6.66, 5.58], [1.6, 7.96, 5.6], [-0.64, 6.65, 5.6], [6.11, 7.95, 5.59], [6.14, 10.59, 5.6], [6.14, 0.12, 5.6], [6.14, 2.74, 5.6], [3.86, 4.02, 5.59], [1.62, 10.58, 5.59], [1.62, 0.12, 5.61], [1.62, 2.73, 5.6], [-0.66, 4.03, 5.59], [5.0, 4.69, 7.83], [0.48, 4.66, 7.88], [7.27, 5.98, 7.85], [7.33, 8.65, 7.76], [5.02, 9.9, 7.86], [7.3, 0.78, 7.87], [4.99, 2.05, 7.87], [2.75, 8.6, 7.86], [0.51, 9.91, 7.86], [2.78, 0.76, 7.92], [0.48, 2.06, 7.9], [6.12, 2.81, 10.0], [3.87, 3.99, 10.08], [1.66, 2.63, 10.15], [-0.74, 4.07, 10.09], [-0.56, 6.62, 10.16], [6.46, 7.97, 9.84], [6.18, 10.58, 10.17], [6.2, 0.01, 10.02], [4.98, 7.28, 11.3], [1.58, 7.95, 10.18], [1.7, 10.49, 10.12], [1.6, 0.12, 10.18], [2.68, 5.93, 7.75], [3.59, 6.52, 9.84]], "top_of_the_easiest_route_A": [[-1.86, 11.31, 21.63], [2.78, 11.27, 21.72], [2.75, 3.39, 21.63], [0.45, 7.35, 21.88], [7.16, 3.44, 21.72], [4.96, 7.35, 21.97], [1.74, 4.43, 19.09], [0.23, 2.97, 19.02], [1.59, 1.47, 19.49], [-2.27, 11.72, 19.24], [-0.84, 10.27, 19.09], [6.53, 8.81, 19.05], [-1.04, 7.37, 19.09], [6.38, 5.88, 19.01], [7.87, 4.49, 19.14], [6.28, 2.97, 19.23], [7.77, 1.58, 19.3], [3.65, 11.73, 19.23], [5.1, 10.34, 19.16], [3.55, 8.82, 19.01], [4.96, 7.35, 19.36], [3.4, 5.89, 19.05], [4.83, 4.37, 19.16], [3.17, 2.99, 19.24], [4.45, 1.37, 19.3], [0.66, 11.74, 19.02], [2.06, 10.21, 19.14], [0.54, 8.8, 19.04], [1.94, 7.34, 19.09], [0.35, 5.9, 19.04], [2.81, 0.73, 21.7], [0.38, 2.22, 21.7], [7.23, 0.85, 21.84], [4.99, 2.1, 21.84], [4.94, 4.86, 21.77], [2.68, 6.05, 21.71], [2.72, 8.62, 21.72], [0.43, 9.92, 21.66], [0.46, 4.78, 21.66], [7.21, 6.08, 21.72], [7.25, 8.65, 21.71], [4.99, 9.84, 21.77], [-0.67, 9.33, 1.12], [3.84, 9.33, 1.15], [3.85, 1.45, 1.08], [1.59, 5.35, 1.11], [8.39, 1.48, 1.09], [6.11, 5.35, 1.14], [0.47, 7.33, 3.36], [4.99, 7.33, 3.38], [2.71, 11.26, 3.36], [2.74, 3.4, 3.34], [-1.8, 11.26, 3.35], [7.26, 3.4, 3.35], [1.61, 5.34, 5.61], [6.12, 5.35, 5.59], [3.86, 9.28, 5.61], [3.87, 1.45, 5.6], [-0.65, 9.29, 5.61], [8.4, 1.43, 5.61], [2.74, 3.37, 7.88], [7.26, 3.36, 7.81], [5.01, 7.3, 7.83], [2.72, 11.25, 7.84], [0.49, 7.29, 7.82], [-1.76, 11.26, 7.9], [4.05, 1.4, 10.32], [8.29, 1.48, 10.25], [6.11, 5.34, 9.96], [3.94, 9.23, 9.99], [1.62, 5.39, 10.07], [-0.58, 9.17, 10.04], [6.49, 8.9, 12.46], [4.95, 7.37, 12.86], [6.39, 6.0, 12.73], [4.75, 4.41, 12.83], [6.12, 2.95, 12.73], [4.56, 1.5, 12.66], [3.78, 11.84, 12.78], [2.07, 10.29, 12.72], [3.53, 8.77, 12.77], [1.94, 7.39, 12.82], [3.36, 5.87, 12.76], [1.76, 4.47, 12.83], [3.17, 3.07, 12.55], [1.6, 1.51, 12.9], [0.76, 11.82, 12.89], [-0.92, 10.29, 12.85], [0.4, 8.77, 12.82], [-1.11, 7.37, 12.82], [0.42, 5.95, 12.82], [7.85, 4.44, 12.66], [0.13, 2.92, 12.85], [7.62, 1.49, 12.69], [-0.08, -0.08, 12.82], [5.12, 10.33, 12.88], [4.97, 7.37, 14.87], [3.37, 5.9, 14.86], [4.78, 4.42, 14.9], [3.19, 2.96, 14.89], [4.6, 1.52, 14.88], [3.0, 0.02, 14.9], [2.12, 10.3, 14.89], [0.52, 8.84, 14.86], [1.95, 7.37, 14.91], [0.35, 5.89, 14.85], [1.79, 4.42, 14.92], [0.16, 2.95, 14.88], [1.6, 1.49, 14.92], [9.01, 0.02, 14.91], [-0.92, 10.28, 14.92], [6.54, 8.84, 14.88], [-1.1, 7.37, 14.91], [6.37, 5.88, 14.84], [7.79, 4.43, 14.86], [6.2, 2.96, 14.86], [7.59, 1.48, 14.9], [6.0, 0.02, 14.88], [5.12, 10.28, 14.93], [3.54, 8.84, 14.86], [3.4, 5.9, 17.01], [1.79, 4.42, 17.03], [3.19, 2.94, 17.07], [1.59, 1.48, 17.05], [3.01, 0.05, 16.99], [-0.9, 10.3, 17.04], [0.52, 8.83, 16.97], [-1.07, 7.36, 17.02], [0.36, 5.88, 16.97], [7.8, 4.41, 17.02], [0.18, 2.92, 16.98], [7.61, 1.48, 17.08], [9.01, 0.01, 17.05], [5.13, 10.31, 17.07], [6.51, 8.8, 17.05], [4.96, 7.36, 17.02], [6.37, 5.9, 17.0], [4.79, 4.4, 17.05], [6.21, 2.94, 17.05], [4.6, 1.49, 17.08], [6.0, 0.03, 17.06], [2.12, 10.3, 17.03], [3.56, 8.82, 17.0], [1.95, 7.35, 17.02], [1.6, 10.6, 1.06], [1.59, 0.15, 1.05], [6.12, 10.62, 1.06], [6.12, 0.13, 1.11], [6.13, 2.79, 1.11], [3.82, 4.06, 1.06], [3.83, 6.69, 1.16], [1.58, 7.99, 1.11], [1.62, 2.77, 1.05], [-0.68, 4.08, 1.06], [-0.66, 6.69, 1.11], [6.12, 7.99, 1.15], [2.74, 8.64, 3.37], [0.46, 9.94, 3.34], [7.26, 8.64, 3.36], [4.98, 9.94, 3.36], [7.27, 0.8, 3.36], [4.99, 2.09, 3.35], [5.0, 4.72, 3.35], [2.71, 6.01, 3.36], [2.75, 0.8, 3.35], [0.47, 2.1, 3.36], [0.48, 4.72, 3.35], [7.23, 6.02, 3.36], [3.88, 6.67, 5.62], [1.6, 7.96, 5.6], [-0.64, 6.66, 5.6], [6.11, 7.96, 5.62], [6.14, 10.59, 5.63], [6.13, 0.12, 5.64], [6.14, 2.75, 5.62], [3.85, 4.04, 5.6], [1.62, 10.59, 5.59], [1.61, 0.12, 5.59], [1.62, 2.76, 5.6], [-0.66, 4.05, 5.59], [5.0, 4.7, 7.84], [2.73, 6.01, 7.89], [0.47, 4.72, 7.87], [7.26, 5.97, 7.86], [7.28, 8.6, 7.88], [5.02, 9.91, 7.87], [7.29, 0.79, 7.89], [5.0, 2.07, 7.89], [2.77, 8.62, 7.88], [0.52, 9.82, 7.82], [2.77, 0.87, 7.76], [0.44, 2.05, 7.86], [6.17, 2.84, 9.98], [3.85, 4.05, 10.11], [1.57, 1.24, 11.14], [-0.85, 4.25, 10.72], [-0.61, 6.65, 10.08], [6.18, 7.87, 10.12], [6.21, 10.59, 10.16], [6.17, -0.01, 10.01], [3.89, 6.67, 10.15], [1.64, 7.93, 10.09], [1.95, 10.28, 10.88], [2.48, -0.39, 9.7], [1.21, 3.09, 9.91]]}, "run_times": ["search for forms and paths on the learned potential PET-MAD (205 atoms): 8,259 s on 16 vCPUs (Intel Xeon).", "r²SCAN relaxations of forms, paths and saddles in the DFT code, 31 runs (82 to 205 atoms): 266 to 6,394 s each on 8 vCPUs (AMD EPYC, AMD EPYC 9755, Intel Xeon).", "search for forms and paths on the learned potential PET-MAD, 11 runs (82 to 205 atoms): 3 to 3,559 s each on 8 vCPUs (AMD EPYC, Intel Xeon).", "r²SCAN single point, with a search for lower electronic states, in the DFT code, 16 runs (205 to 433 atoms): 53 to 69 s each on one H100.", "PBEsol stresses of the perfect crystal, for its lattice, in the DFT code (3 atoms): 20 s on 16 vCPUs (AMD EPYC).", "PBEsol single point, with a search for lower electronic states, in the DFT code, 6 runs (204 to 433 atoms): 20 to 35 s each on one H100.", "PBEsol single point, with a search for lower electronic states, in the DFT code (205 atoms): 541 s on 16 vCPUs (AMD EPYC).", "RPBE stresses of the perfect crystal, for its lattice, in the DFT code (3 atoms): 19 s on 16 vCPUs (AMD EPYC).", "RPBE single point, with a search for lower electronic states, in the DFT code, 2 runs (205 atoms): 476 to 578 s each on 16 vCPUs (AMD EPYC).", "RPBE single point, with a search for lower electronic states, in the DFT code, 4 runs (205 to 433 atoms): 19 to 32 s each on one H100.", "r²SCAN single point, with a search for lower electronic states, in the DFT code (204 atoms): 56 s on one H200.", "RPBE single point, with a search for lower electronic states, in the DFT code (204 atoms): 26 s on one H200.", "r²SCAN single point, with a search for lower electronic states, in the DFT code, 5 runs (81 to 82 atoms): 231 to 434 s each on 8 vCPUs (AMD EPYC, Intel Xeon).", "PBEsol single point, with a search for lower electronic states, in the DFT code, 5 runs (81 to 82 atoms): 78 to 184 s each on 8 vCPUs (AMD EPYC, Intel Xeon).", "RPBE single point, with a search for lower electronic states, in the DFT code, 5 runs (81 to 82 atoms): 99 to 190 s each on 8 vCPUs (AMD EPYC).", "r²SCAN relaxation (82 atoms): 74 s on 8 vCPUs (AMD EPYC).", "rev-vdW-DF2 stresses of the perfect crystal, for its lattice, in the DFT code (3 atoms): 36 s on 16 vCPUs (Intel Xeon).", "rev-vdW-DF2 single point, with a search for lower electronic states, in the DFT code, 2 runs (81 to 82 atoms): 112 to 113 s each on 8 vCPUs (AMD EPYC).", "r²SCAN relaxation (433 atoms): 16 s on one H100.", "rev-vdW-DF2 single point, with a search for lower electronic states, in the DFT code, 2 runs (432 to 433 atoms): 23 to 34 s each on one H100."]}